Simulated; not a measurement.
{"series": "Co in conducting borides, oxides and phosphides, on a non-metal's site", "what_changes": "the host", "about": "These values are gathered from the members' own records, and the series may have further members that aren't given here. A pair of members is compared in the methods that have both. The methods disagree on it if two put it in opposite orders, each by more than any stated margin, and it's otherwise too close to tell if one is within that margin. Signs are counted likewise. A percentage is null where the mean size is within the margin. Agreement between methods doesn't show that they're right.", "quantities": [{"quantity": "the solution energy from the guest's element, with the replaced atom going to its own pure element, in eV", "methods_and_checks": [{"for": ["TiB₂ (B site)", "ZrB₂ (B site)", "NbB₂ (B site)", "MoP (P site)", "HfB₂ (B site)", "TaB₂ (B site)", "IrO₂ (O site)"], "about": "Calculated in the DFT code at 0 K, at r²SCAN's structures, which began from a learned potential's search. The other methods are single points. These solution energies haven't been checked against measurements."}, {"for": ["RuO₂ (O site)"], "about": "The other methods are single points. These solution energies haven't been checked against measurements."}], "members": [{"member": "TiB₂ (B site)", "note": "Its own record lists a doubt.", "r²SCAN": 3.89, "PBEsol": 3.79, "RPBE": 3.68, "optB86b-vdW": 3.71}, {"member": "ZrB₂ (B site)", "note": "Its own record lists a doubt.", "r²SCAN": 2.98, "PBEsol": 2.87, "RPBE": 2.81, "optB86b-vdW": 2.82}, {"member": "NbB₂ (B site)", "note": "Its own record lists a doubt.", "r²SCAN": 0.19, "PBEsol": 0.11, "RPBE": 0.19, "optB86b-vdW": 0.11}, {"member": "MoP (P site)", "r²SCAN": 3.24, "PBEsol": 3.23, "RPBE": 2.9, "optB86b-vdW": 3.04}, {"member": "RuO₂ (O site)"}, {"member": "HfB₂ (B site)", "note": "Its own record lists a doubt.", "r²SCAN": 2.84, "PBEsol": 2.74, "RPBE": 2.62, "optB86b-vdW": 2.69}, {"member": "TaB₂ (B site)", "note": "Its own record lists a doubt.", "r²SCAN": -0.51, "PBEsol": -0.55, "RPBE": -0.53, "optB86b-vdW": -0.56}, {"member": "IrO₂ (O site)", "r²SCAN": 4.55, "PBEsol": 5.16, "RPBE": 4.33, "optB86b-vdW": 5.05}]}]}